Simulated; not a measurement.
{"formula": "TiPd5Sn", "space_group": "P4/mmm", "property": "orbital make-up of the electronic states", "method": {"name": "r²SCAN, with Löwdin's projections of the states", "program": "our DFT code", "known_error": "In our tests on 61 crystals, our DFT code and VASP agreed within 0.05 eV on a centre and 1 point on a share nine times in ten, but another choice of orbitals often changes a share by 10 to 60% of itself, and typically moves a centre by 0.1 eV, or by 0.3 for an early metal's d and 0.7 for a metal's p."}, "notes": ["Our DFT code projects the states on free atoms' orbitals, made orthogonal by Löwdin's method, and our own script averages over energy, so counts and shares are approximate.", "A shell's centre is the mean energy of the middle 80% of its filled states, over all its element's atoms, and its marks are the means around their 10% and 90% points. Its count includes its share of the bonds, so a formally empty shell has one too.", "Energies are from the Fermi level, and states are counted down to −12 eV, or −17 for Ti 3d, Sn 5s and Sn 5p. A shell may have gaps between its marks, so its centre is a mean and needn't be a level. Weight in a distant band can pull a mark far out, and the centre too.", "Densities of states are of both spins, and are converged to about 5%, except beside narrow peaks and in dips. Those at the Fermi level are averaged over about 0.1 eV, so beside a steep edge they take in its tail.", "The rest of the states lies in shells that aren't named, such as most elements' outer s, or in no orbital, as between the atoms. Most metals' empty p shells aren't projected on, so their neighbours' counts and shares take in part of that weight.", "These states are calculated without spin–orbit coupling, which would split Sn 5p."], "values": {"filled_shells": {"Ti 3d": {"electrons_per_atom": 2.6, "centre_eV": -3.03, "lower_mark_eV": -5.3, "upper_mark_eV": -0.8}, "Pd 4d": {"electrons_per_atom": 9.3, "centre_eV": -3.61, "lower_mark_eV": -5.4, "upper_mark_eV": -1.9}, "Sn 5s": {"electrons_per_atom": 1.4, "centre_eV": -8.24, "lower_mark_eV": -9.6, "upper_mark_eV": -2.8}, "Sn 5p": {"electrons_per_atom": 2.7, "centre_eV": -3.63, "lower_mark_eV": -6.0, "upper_mark_eV": -1.0}}, "states_at_the_fermi_level_per_eV_per_atom": 0.22, "mean_states_per_eV_per_atom_in_ranges_from_the_fermi_level": {"−1.5 to 0 eV": 0.4, "−0.3 to 0 eV": 0.16, "0 to 0.3 eV": 0.4, "0 to 1.5 eV": 0.96}, "shares_at_the_fermi_level_percent": {"Ti 3d": 32, "Pd 4d": 29, "Sn 5p": 20, "Sn 5s": 6, "the rest": 14}, "states_at_the_fermi_level_per_eV_per_atom_of_its_element": {"Ti 3d": 0.48, "Pd 4d": 0.086, "Sn 5s": 0.083, "Sn 5p": 0.3}}, "structure": {"cell": {"a": 3.961, "c": 7.401}, "sites": [["Ti", "1a", 0, 0, 0], ["Pd", "1c", 0.5, 0.5, 0], ["Pd", "4i", 0, 0.5, 0.2534], ["Sn", "1d", 0.5, 0.5, 0.5]], "relaxed_in": "r²SCAN", "starting_structure": "a guess, made by putting other elements into a structure that a learned potential had relaxed, and scaling its cell"}, "ground_state": {"method": "r²SCAN", "program": "our DFT code", "energy_above_hull_meV_per_atom": 27, "magnetic_order": "none"}, "notes_on_the_results": {"notes": ["Within 1.5 eV of the Fermi level the density of states, per eV and atom and averaged over about 0.1 eV, is highest (1.53) at +0.50 eV. It stays above half of that from +0.28 to +1.23 eV. Within 1.5 eV of the Fermi level it is lowest (0.11) at −0.35 eV."]}, "run_times": {"this_property": ["Our DFT code, r²SCAN single point with density of states (7 atoms, 405 k-points, 2,601-point k-mesh for the density of states): 39 s on 4 vCPUs (AMD EPYC)."]}}